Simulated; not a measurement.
{"formula": "ScNi2Al3", "space_group": "P6/mmm", "property": "Bader charges", "method": {"name": "r²SCAN, with Bader's analysis of the density", "program": "our DFT code", "known_error": "In our tests on over 100 crystals, our DFT code's and VASP's mean charges of an element differed by 0.01 e in the median, and by about 0.3 e at most, in perchlorates, where our DFT code's match a calculation with all the electrons."}, "notes": ["A Bader charge is not an oxidation state: in a salt it's usually smaller, and in an alloy it also counts how the atoms share the space.", "Our own script averages the atoms' charges, and gives any maximum of the density on a bond between two like atoms of a non-metal or metalloid to those atoms.", "Electrons between the atoms, as in an electride, count as an atom's unless the density has a maximum there."], "structure": {"cell": {"a": 8.73, "c": 4.028}, "sites": [["Sc", "1a", 0, 0, 0], ["Sc", "2d", "1/3", "2/3", 0.5], ["Ni", "6l", 0.1786, 0.3572, 0], ["Al", "3f", 0.5, 0, 0], ["Al", "6k", 0.3005, 0, 0.5]], "relaxed_in": "r²SCAN", "starting_structure": "a guess, made by putting other elements into another crystal's structure, and relaxing or resizing it with learned potentials"}, "values": {"mean_charges_e": {"Sc": 1.6, "Ni": -2.79, "Al": 1.33}, "mean_basin_volumes_Å3": {"Sc": 11.7, "Ni": 24.2, "Al": 9.5}}, "ground_state": {"method": "r²SCAN", "program": "our DFT code", "energy_above_hull_meV_per_atom": 31, "magnetic_order": "none"}, "run_times": {"this_property": ["Our DFT code, r²SCAN single point with Bader charges (18 atoms, 432 k-points): 77 s on 4 vCPUs (AMD EPYC)."]}}